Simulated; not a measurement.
{"formula": "Ti6RuSi2", "space_group": "P-62m", "property": "orbital make-up of the electronic states", "method": {"name": "r²SCAN, with Löwdin's projections of the states", "program": "our DFT code", "known_error": "In our tests on 61 crystals, our DFT code and VASP agreed within 0.05 eV on a centre and 1 point on a share nine times in ten, but another choice of orbitals often changes a share by 10 to 60% of itself, and typically moves a centre by 0.1 eV, or by 0.3 for an early metal's d and 0.7 for a metal's p."}, "notes": ["Our DFT code projects the states on free atoms' orbitals, made orthogonal by Löwdin's method, and our own script averages over energy, so counts and shares are approximate.", "A shell's centre is the mean energy of the middle 80% of its filled states, over all its element's atoms, and its marks are the means around their 10% and 90% points. Its count includes its share of the bonds, so a formally empty shell has one too.", "Energies are from the Fermi level, and states are counted down to −12 eV, or −17 for Ti 3d and Si 3p. A shell may have gaps between its marks, so its centre is a mean and needn't be a level. Weight in a distant band can pull a mark far out, and the centre too.", "Densities of states are of both spins, and are converged to about 5%, except beside narrow peaks and in dips. Those at the Fermi level are averaged over about 0.1 eV, so beside a steep edge they take in its tail.", "The rest of the states lies in shells that aren't named, such as most elements' outer s, or in no orbital, as between the atoms. Most metals' empty p shells aren't projected on, so their neighbours' counts and shares take in part of that weight."], "caution": "The crystal's structure or ground state is in some doubt; see the notes after the results.", "values": {"filled_shells": {"Ti 3d": {"electrons_per_atom": 2.9, "centre_eV": -1.56, "lower_mark_eV": -3.9, "upper_mark_eV": -0.3}, "Ru 4d": {"electrons_per_atom": 7.4, "centre_eV": -2.94, "lower_mark_eV": -4.0, "upper_mark_eV": -1.7}, "Si 3p": {"electrons_per_atom": 3.2, "centre_eV": -3.12, "lower_mark_eV": -5.1, "upper_mark_eV": -1.3}}, "states_at_the_fermi_level_per_eV_per_atom": 0.92, "mean_states_per_eV_per_atom_in_ranges_from_the_fermi_level": {"−1.5 to 0 eV": 0.98, "−0.3 to 0 eV": 0.98, "0 to 0.3 eV": 0.75, "0 to 1.5 eV": 0.79}, "shares_at_the_fermi_level_percent": {"Ti 3d": 78, "Ru 4d": 5, "Si 3p": 4, "the rest": 13}, "states_at_the_fermi_level_per_eV_per_atom_of_its_element": {"Ti 3d": 1.07, "Ru 4d": 0.39, "Si 3p": 0.17}}, "structure": {"cell": {"a": 7.25, "c": 3.097}, "sites": [["Ti", "3f", 0.4054, 0, 0], ["Ti", "3g", 0.7321, 0, 0.5], ["Ru", "1a", 0, 0, 0], ["Si", "2d", "1/3", "2/3", 0.5]], "relaxed_in": "r²SCAN", "starting_structure": "a guess, made by putting other elements into a structure that a learned potential had relaxed, and scaling its cell"}, "ground_state": {"method": "r²SCAN", "program": "our DFT code", "energy_above_hull_meV_per_atom": 109, "magnetic_order": "antiferromagnetic", "kind_of_order_is_decided_in_this_method": false}, "notes_on_the_results": {"notes": ["Within 1.5 eV of the Fermi level the density of states, per eV and atom and averaged over about 0.1 eV, is highest (1.42) at −0.65 eV. It stays above half of that from −1.23 to +0.33 eV. Within 1.5 eV of the Fermi level it is lowest (0.58) at −1.30 eV.", "The remaining notes are on the crystal's structure and ground state.", "The magnetic order is undecided, since the lowest states are too close to rank with confidence. DFT often gives a metal weak moments that the real one lacks, so this one's may not be real."]}, "run_times": {"this_property": ["Our DFT code, r²SCAN single point with density of states (18 atoms, 6×6×6 k-mesh, 11×11×11 k-mesh for the density of states, spin-polarised): 2.8 min on 16 vCPUs (AMD EPYC)."]}}